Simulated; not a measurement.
{"material": "amorphous Si₈₇Al₁₃ oxynitride with 19% N", "family": "silicate, aluminate and oxynitride glasses", "design": {"Al": 13, "Mg": 0, "Sr": 0, "La": 0, "Y": 0, "Sc": 0, "Ta": 0, "Ti": 0, "nitrogen": 19}, "nominal_atomic_percent": {"Si": 31.44, "Al": 4.7, "O": 51.73, "N": 12.13}, "method": "One small cell of this glass, which a learned potential quenched from the melt. r²SCAN in the DFT code relaxed the atoms without spin, in a cell whose volume the potential had set, and HSE06 was run on the result. A gap lies between a cell's highest filled and lowest empty levels at Γ, so tail and defect states count. The formation energy is from the elements' crystals and O₂ and N₂ molecules, with no correction. The quench is many orders of magnitude faster than any real melt's, and the glass has no hydrogen or pores, so a deposited film may be denser or lighter. This composition may crystallise, unmix or lose nitrogen when it is really melted.", "check_against_measurements": "None of these values has been checked against measurements.", "atoms_in_the_cell": {"Al": 4, "N": 10, "O": 43, "Si": 26}, "shows_crystalline_order": false, "formation_energy_ev_per_atom": -2.507, "r2scan_gap_ev": 4.525, "hse06_gap_ev": 5.527, "relaxation": {"converged": true, "steps": 7, "energy_change_ev": -0.094, "largest_force_left_ev_per_angstrom": 0.058}, "structure_from_the_learned_potential": {"cubic_cell_side_angstrom": 10.385, "positions_angstrom": {"Al": [[2.836, 9.923, 9.89], [7.39, 8.19, 7.693], [4.97, 8.221, 9.977], [4.003, 7.337, 7.671]], "N": [[9.903, 2.53, 5.229], [2.957, 3.991, 9.981], [5.579, 8.313, 8.06], [8.097, 1.421, 3.218], [1.807, 9.08, 0.883], [4.839, 10.206, 9.765], [3.136, 7.778, 3.333], [1.305, 3.292, 7.484], [8.075, 8.997, 3.466], [5.328, 2.574, 3.656]], "O": [[7.928, 6.581, 8.838], [5.969, 4.531, 9.483], [9.975, 7.63, 4.984], [3.642, 10.17, 7.231], [0.42, 1.881, 2.844], [3.712, 7.228, 5.965], [4.263, 8.294, 1.167], [1.469, 0.895, 6.267], [3.253, 8.289, 9.024], [9.51, 10.07, 1.378], [4.052, 2.979, 8.095], [0.055, 7.974, 2.48], [2.043, 2.984, 4.65], [6.067, 6.972, 0.122], [6.137, 0.613, 7.45], [8.108, 9.617, 8.42], [8.044, 5.233, 0.707], [7.38, 8.281, 5.954], [2.437, 6.293, 1.074], [4.138, 5.71, 8.153], [5.343, 8.342, 4.249], [8.559, 6.359, 3.139], [9.728, 7.688, 7.62], [5.244, 1.887, 1.069], [4.229, 4.449, 1.912], [4.663, 5.452, 4.234], [9.146, 3.873, 2.81], [1.51, 8.659, 6.483], [0.022, 5.486, 8.962], [7.155, 1.397, 9.689], [3.125, 10.027, 4.759], [0.883, 5.93, 6.553], [6.37, 0.253, 4.81], [8.568, 1.743, 7.513], [4.607, 0.005, 2.734], [7.293, 2.808, 5.466], [2.949, 1.863, 2.413], [6.679, 4.704, 2.836], [1.68, 4.083, 2.153], [9.891, 7.828, 10.295], [9.156, 4.276, 7.036], [2.291, 1.192, 9.328], [6.875, 10.209, 1.325]], "Si": [[2.798, 4.707, 1.14], [6.934, 5.757, 10.004], [6.864, 9.08, 4.682], [2.531, 2.715, 8.777], [1.123, 2.438, 5.916], [8.151, 5.04, 2.337], [0.296, 4.719, 7.52], [9.586, 6.886, 9.045], [2.406, 9.99, 6.194], [1.778, 2.739, 3.042], [8.674, 2.865, 6.352], [9.446, 2.44, 3.535], [6.023, 0.724, 0.257], [0.387, 7.483, 6.357], [8.176, 10.295, 2.306], [0.146, 8.81, 1.087], [2.806, 7.802, 1.594], [4.383, 4.365, 8.961], [6.751, 1.773, 4.306], [7.569, 0.73, 8.264], [4.118, 6.935, 4.472], [4.516, 1.6, 2.485], [5.041, 9.96, 8.043], [9.264, 7.736, 3.542], [5.197, 4.275, 3.193], [3.975, 9.256, 3.648]]}}, "structure_relaxed_by_dft": {"cubic_cell_side_angstrom": 10.385, "positions_angstrom": {"Al": [[2.852, 9.9, 9.895], [7.417, 8.204, 7.706], [4.991, 8.225, 9.961], [4.016, 7.329, 7.678]], "N": [[9.926, 2.523, 5.23], [2.987, 3.962, 9.984], [5.598, 8.296, 8.064], [8.099, 1.426, 3.213], [1.786, 9.068, 0.891], [4.849, 10.215, 9.729], [3.159, 7.775, 3.312], [1.325, 3.302, 7.48], [8.06, 9.006, 3.461], [5.323, 2.577, 3.663]], "O": [[7.917, 6.575, 8.873], [5.977, 4.506, 9.5], [9.96, 7.645, 4.991], [3.668, 10.113, 7.186], [0.412, 1.879, 2.83], [3.701, 7.226, 5.966], [4.235, 8.369, 1.125], [1.494, 0.913, 6.299], [3.248, 8.274, 9.028], [9.495, 10.061, 1.369], [4.066, 2.976, 8.085], [0.026, 7.94, 2.473], [2.05, 2.964, 4.627], [6.015, 6.93, 0.154], [6.159, 0.601, 7.423], [8.104, 9.635, 8.457], [8.051, 5.25, 0.727], [7.387, 8.313, 5.961], [2.498, 6.286, 1.065], [4.128, 5.704, 8.178], [5.329, 8.38, 4.288], [8.516, 6.352, 3.187], [9.687, 7.669, 7.624], [5.231, 1.879, 1.066], [4.207, 4.423, 1.948], [4.689, 5.455, 4.262], [9.151, 3.883, 2.848], [1.473, 8.675, 6.499], [0.045, 5.488, 8.96], [7.134, 1.432, 9.669], [3.058, 10.025, 4.722], [0.879, 5.948, 6.555], [6.388, 0.274, 4.82], [8.568, 1.749, 7.5], [4.622, 0.024, 2.762], [7.325, 2.827, 5.44], [2.94, 1.864, 2.37], [6.666, 4.68, 2.815], [1.664, 4.084, 2.143], [9.884, 7.814, 10.297], [9.167, 4.282, 7.029], [2.314, 1.179, 9.301], [6.876, 10.223, 1.301]], "Si": [[2.797, 4.69, 1.136], [6.912, 5.747, 10.036], [6.866, 9.099, 4.692], [2.56, 2.702, 8.779], [1.148, 2.445, 5.914], [8.144, 5.038, 2.354], [0.311, 4.72, 7.519], [9.573, 6.863, 9.059], [2.401, 9.984, 6.191], [1.769, 2.73, 3.024], [8.696, 2.868, 6.346], [9.455, 2.436, 3.537], [6.018, 0.74, 0.234], [0.362, 7.493, 6.367], [8.164, 10.302, 2.29], [0.13, 8.798, 1.096], [2.818, 7.804, 1.57], [4.401, 4.352, 8.953], [6.756, 1.789, 4.301], [7.566, 0.745, 8.26], [4.12, 6.941, 4.477], [4.508, 1.617, 2.484], [5.063, 9.952, 8.01], [9.237, 7.736, 3.551], [5.192, 4.281, 3.213], [3.976, 9.264, 3.653]]}}, "run_times": ["a learned potential's quench at 7 K/ps in LAMMPS, 4 melts to a run, 4 runs (399 to 401 atoms): 3,647 to 5,802 s each on 4 vCPUs (AMD EPYC, Intel Xeon).", "a learned potential's quench of 6 small cells in LAMMPS (80 atoms): 298 s on 4 vCPUs (AMD EPYC).", "r²SCAN relaxation, 6 runs (80 to 83 atoms): 13 to 71 s each on 16 vCPUs (AMD EPYC, Intel Xeon).", "r²SCAN single point, 6 runs (80 to 83 atoms): 10 to 18 s each on 16 vCPUs (AMD EPYC, Intel Xeon).", "HSE06 single point, 6 runs (80 to 83 atoms): 11 to 20 s each on 16 vCPUs (AMD EPYC)."]}